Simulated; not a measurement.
{"formula": "FrZn3F9", "space_group": "P6/mmm", "property": "Bader charges", "method": {"name": "r²SCAN, with Bader's analysis of the density", "program": "our DFT code", "known_error": "In our tests on over 100 crystals, our DFT code's and VASP's mean charges of an element differed by 0.01 e in the median, and by about 0.3 e at most, in perchlorates, where our DFT code's match a calculation with all the electrons."}, "notes": ["A Bader charge is not an oxidation state: in a salt it's usually smaller, and in an alloy it also counts how the atoms share the space.", "Our own script averages the atoms' charges, and gives any maximum of the density on a bond between two like atoms of a non-metal or metalloid to those atoms.", "Electrons between the atoms, as in an electride, count as an atom's unless the density has a maximum there.", "The values leave out spin–orbit coupling.", "The remaining notes are on the crystal's structure and ground state.", "Nearly all the compounds of Fr from which the hull is built are copies of like elements' compounds, so a missing competing phase is likelier than usual."], "caution": "The crystal's structure or ground state is in some doubt; see the notes after the results.", "values": {"mean_charges_e": {"Fr": 0.96, "Zn": 1.71, "F": -0.68}, "mean_basin_volumes_Å3": {"Fr": 35.9, "Zn": 7.5, "F": 14.0}}, "structure": {"cell": {"a": 7.424, "c": 3.874}, "sites": [["Fr", "1a", 0, 0, 0], ["Zn", "3g", 0.5, 0, 0.5], ["F", "3f", 0.5, 0, 0], ["F", "6m", 0.2055, 0.411, 0.5]], "relaxed_in": "r²SCAN", "starting_structure": "a guess, made by putting other elements into another crystal's structure, with its cell estimated from like compounds, by learned potentials and a fit to DFT's volumes"}, "ground_state": {"method": "r²SCAN", "program": "our DFT code", "energy_above_hull_meV_per_atom": 0, "magnetic_order": "none"}, "notes_on_the_results": {"notes": ["The remaining notes are on the crystal's structure and ground state.", "By the formula's charges, its anions' p bands have holes, which r²SCAN tends to spread too far. A real crystal would probably trap those, on single anions or between two, and so have a gap."]}, "run_times": {"this_property": ["Our DFT code, r²SCAN single point with Bader charges (13 atoms, 637 k-points): 50 s on 4 vCPUs (Intel Xeon)."]}}